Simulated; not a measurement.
{"series": "Single impacts of Ar at 5 eV on graphite(0001), aimed at point 5 of an evenly scattered sequence", "what_changes": "the angle from the normal", "about": "These values are gathered from the members' own records, and the series may have further members that aren't given here. A pair of members is compared in the methods that have both. The methods disagree on it if two put it in opposite orders, each by more than any stated margin, and it's otherwise too close to tell if one is within that margin. Signs are counted likewise. A percentage is null where the mean size is within the margin. Agreement between methods doesn't show that they're right.", "quantities": [{"quantity": "the share of its energy that the projectile takes away, in %", "methods_and_checks": ["Each value is from one trajectory of a neutral atom into a slab at rest, by Born–Oppenheimer dynamics in VASP in the functional that is named. In r²SCAN this method passed our check against measured scattering and trapping of noble gases on graphite, which doesn't test damage or sputtering. The periodic cells are small, which can change what leaves and the damage. Such cells were tested against much larger ones with Ar, on a learned potential. Where either cell lost an atom off its top, both lost as many in about 70%. The counts of broken bonds differed by 28% of their mean. Bonds are judged by distance."], "members": [{"member": "45°", "note": "In r²SCAN: The Ar is reflected, and keeps 2.71 eV (54.3% of its energy). Nothing else leaves within 218 fs. No bond is left broken or new. Its own record lists a doubt.", "r²SCAN": 54.3}, {"member": "60°", "note": "In r²SCAN: The Ar is reflected, and keeps 3.81 eV (76.2% of its energy). Nothing else leaves within 242 fs. No bond is left broken or new. Its own record lists a doubt.", "r²SCAN": 76.2, "PBEsol": 76.9}]}, {"quantity": "the projectile's greatest depth beneath the host's highest atom, in Å", "methods_and_checks": ["Each value is from one trajectory of a neutral atom into a slab at rest, by Born–Oppenheimer dynamics in VASP in the functional that is named. In r²SCAN this method passed our check against measured scattering and trapping of noble gases on graphite, which doesn't test damage or sputtering."], "members": [{"member": "45°", "note": "Its own record lists a doubt.", "r²SCAN": -2.01}, {"member": "60°", "note": "Its own record lists a doubt.", "r²SCAN": -2.25, "PBEsol": -2.21}]}, {"quantity": "the greatest kinetic energy of any of the slab's atoms, in eV", "methods_and_checks": ["Each value is from one trajectory of a neutral atom into a slab at rest, by Born–Oppenheimer dynamics in VASP in the functional that is named. In r²SCAN this method passed our check against measured scattering and trapping of noble gases on graphite, which doesn't test damage or sputtering."], "members": [{"member": "45°", "note": "Its own record lists a doubt.", "r²SCAN": 0.32}, {"member": "60°", "note": "Its own record lists a doubt.", "r²SCAN": 0.19, "PBEsol": 0.19}]}, {"quantity": "the potential energy at the step with the greatest force on the projectile, in eV", "methods_and_checks": ["Single points in VASP on structures from one r²SCAN trajectory for each member, counted from the slab at rest and the projectile far away. All the methods share those structures, and what an impact leaves is partly chance, so their agreement doesn't make a jump between members a trend. No such energy has been checked against a measurement."], "members": [{"member": "45°", "note": "Its own record lists a doubt.", "r²SCAN": 1.86, "r²SCAN+rVV10": 1.74, "PBEsol": 1.7, "RPBE": 2.13}, {"member": "60°", "note": "Its own record lists a doubt.", "r²SCAN": 0.99, "r²SCAN+rVV10": 0.91, "PBEsol": 0.93, "RPBE": 1.16}], "agreement": {"margin": 0.2, "all methods": {"on_each_member's_sign": {"agree": 2, "disagree": 0}, "on_each_pair's_order": {"agree": 1, "disagree": 0}}, "r²SCAN+rVV10 against r²SCAN": {"on_each_member's_sign": {"agree": 2, "disagree": 0}, "on_each_pair's_order": {"agree": 1, "disagree": 0}, "mean_difference": -0.1, "mean_absolute_difference_as_percent_of_the_mean_size": 7.0, "mean_absolute_difference_in_changes_between_members_as_percent_of_their_mean_size": 4.6}, "PBEsol against r²SCAN": {"on_each_member's_sign": {"agree": 2, "disagree": 0}, "on_each_pair's_order": {"agree": 1, "disagree": 0}, "mean_difference": -0.11, "mean_absolute_difference_as_percent_of_the_mean_size": 7.7, "mean_absolute_difference_in_changes_between_members_as_percent_of_their_mean_size": 11.5}, "RPBE against r²SCAN": {"on_each_member's_sign": {"agree": 2, "disagree": 0}, "on_each_pair's_order": {"agree": 1, "disagree": 0}, "mean_difference": 0.22, "mean_absolute_difference_as_percent_of_the_mean_size": 15.4, "mean_absolute_difference_in_changes_between_members_as_percent_of_their_mean_size": 11.5}}}]}